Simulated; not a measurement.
{"formula": "Ac3Re2O10", "space_group": "C2/m", "property": "altermagnetism and spin splitting", "method": {"name": "r²SCAN", "program": "dft", "known_error": "Its classing of a given order agreed with a second analysis for all 137 antiferromagnets in our tests, so it is as sure as the calculated order and structure."}, "notes": ["The values leave out spin–orbit coupling.", "The remaining notes are on the crystal's structure and ground state.", "r²SCAN can choose the wrong magnetic order, or give one to a crystal that really has none."], "caution": "The crystal's structure or ground state is in some doubt; see the notes after the results.", "structure": {"cell": {"a": 8.1, "b": 8.084, "c": 7.252, "beta": 116.04}, "sites": [["Ac", "2a", 0, 0, 0], ["Ac", "4h", 0, 0.2579, 0.5], ["Re", "4i", 0.3658, 0, 0.8266], ["O", "4i", 0.1014, 0, 0.7226], ["O", "4i", 0.3223, 0, 0.5314], ["O", "4i", 0.3604, 0, 0.0976], ["O", "8j", 0.1345, 0.2706, 0.2092]], "relaxed_in": "r²SCAN", "starting_structure": "a guess, made by putting other elements into another crystal's structure, and relaxing or resizing it with learned potentials"}, "values": {"is_altermagnet": false, "largest_spin_moment_within_a_sphere_μB": 0.16}, "ground_state": {"method": "r²SCAN", "program": "dft", "energy_above_hull_meV_per_atom": 0, "magnetic_order": "antiferromagnetic"}, "notes_on_the_results": {"notes": ["In the calculated order, spins are parallel out to 2.50 Å, and opposed in half of the Re–Re pairs at 5.51 Å and in half at 5.72 Å. The real crystal's pattern can be another.", "It isn't an altermagnet, since a translation takes one spin's atoms to the other's, which makes the two spins' bands the same at every k-point. None of the orders that were searched is one.", "The remaining notes are on the crystal's structure and ground state.", "In r²SCAN, a gap as narrow as this crystal's is often half the real one, or less."]}}